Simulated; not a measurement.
{"formula": "KCa2AtO6", "space_group": "R3", "property": "band gap", "method": {"name": "HSE06, without phonons or spin–orbit coupling, but for the values that name the coupling", "program": "dft", "known_error": "In our tests on 150 semiconductors to which it gave 1 to 4 eV, HSE06 missed the measured gap by 0.3 eV on average, and was up to about 1 eV too narrow in ionic ones."}, "notes": ["The change that spin–orbit coupling makes to the gap is from HSE06 made self-consistent with it.", "In our tests on 16 gaps under 4 eV, HSE06 with the coupling was 0.2 eV narrower than measured on average, and it can be 1 eV narrower in an ionic crystal.", "Coordinates of k are in the reciprocal axes of the conventional cell.", "The remaining notes are on the crystal's structure and ground state.", "Nearly all the compounds of At from which the hull is built are copies of like elements' compounds, so a missing competing phase is likelier than usual.", "Spin–orbit coupling, left out unless a result names it, is strong in At. In our r²SCAN tests it raised four astatides' formation energies by 0.2 eV per At atom, lowered KAtF₄'s by as much, and narrowed the astatides' gaps by up to 0.9 eV."], "values": {"band_gap_eV": 2.9, "gap_type": "indirect", "valence_top_at": "zone-boundary point k = (0, 0, 1.5)", "conduction_bottom_at": "Γ", "least_direct_gap_eV": 3.03, "least_direct_gap_at": "Γ", "band_gap_with_spin_orbit_eV": 2.95, "least_direct_gap_with_spin_orbit_eV": 3.08}, "structure": {"cell": {"a": 5.893, "c": 15.731}, "sites": [["K", "3a", 0, 0, 0], ["Ca", "3a", 0, 0, 0.2135], ["Ca", "3a", 0, 0, 0.7288], ["At", "3a", 0, 0, 0.526], ["O", "9b", 0.0474, 0.3726, 0.1257], ["O", "9b", 0.0912, 0.7035, 0.2731]], "relaxed_in": "r²SCAN", "starting_structure": "a guess, made by putting other elements into another crystal's structure, with its cell estimated from like compounds, by learned potentials and a fit to DFT's volumes"}, "ground_state": {"method": "r²SCAN", "program": "dft", "energy_above_hull_meV_per_atom": 39, "band_gap_eV": 1.76, "band_gap_with_spin_orbit_eV": 1.8, "magnetic_order": "none"}, "run_times": {"this_property": ["HSE06 single point with band energies, 2 runs (10 atoms, bands at 1 k-point): 9 s (3×3×3 k-mesh) and 37 s (4×4×4 k-mesh) on 16 vCPUs (Intel Xeon).", "HSE06+SOC single point with band energies (10 atoms, 3×3×3 k-mesh, bands at 1 k-point): 89 s on 16 vCPUs (Intel Xeon).", "Together these used 36 vCPU-minutes."]}}